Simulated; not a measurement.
{"formula": "LiCmTe2", "space_group": "R-3m", "property": "effective masses", "method": {"name": "r²SCAN+rVV10 without spin–orbit coupling or phonons, as the bare bands' conductivity masses, averaged over each edge's carriers at 300 K", "program": "The DFT code and BoltzTraP2 26.3.1", "known_error": "We have no test on magnets or on f bands, whose masses depend strongly on the functional."}, "notes": ["A carrier's mass is the harmonic mean over directions.", "The distance to the next band is the least at one k-point, among the states within 0.1 eV of the edge.", "The masses are averaged over magnetic domains.", "The moments are held in their order, which a real crystal may have lost at 300 K. Another order, even of nearly the same energy, can halve or double a heavy mass.", "In reality an actinide's 5f bands are much changed by spin–orbit coupling and by correlation, which are left out, so the figures for any edge that is made of them are only a rough guide.", "The remaining notes are on the crystal's structure and ground state.", "Nearly all the compounds of Cm from which the hull is built are copies of like elements' compounds, so a missing competing phase is likelier than usual.", "The gap in r²SCAN+rVV10 is typically 20 to 30% too narrow, by our tests.", "With spin–orbit coupling a gap in r²SCAN+rVV10 is usually too narrow, so it needn't be nearer the real one than the gap without.", "r²SCAN+rVV10 can choose the wrong magnetic order, or give one to a crystal that really has none."], "values": {"electron_mass_mₑ": 0.44, "electron_masses_by_direction_mₑ": {"in the ab plane": 0.39, "along c": 0.55}, "electron_density_of_states_mass_mₑ": 0.71, "effective_density_of_conduction_states_at_300_K_per_cm3": 1.5e+19, "distance_to_the_next_conduction_band_of_its_spin_eV": 0.47, "hole_mass_mₑ": 0.7, "hole_masses_by_direction_mₑ": {"in the ab plane": 1.5, "along c": 0.34}, "hole_density_of_states_mass_mₑ": 1.7, "effective_density_of_valence_states_at_300_K_per_cm3": 5.8e+19, "distance_to_the_next_valence_band_of_its_spin_eV": 0.0}, "structure": {"cell": {"a": 4.394, "c": 21.098}, "sites": [["Li", "3a", 0, 0, 0], ["Cm", "3b", 0, 0, 0.5], ["Te", "6c", 0, 0, 0.253]], "relaxed_in": "r²SCAN+rVV10", "starting_structure": "a guess, made by putting other elements into another crystal's structure, with its cell estimated from like compounds, by learned potentials and a fit to DFT's volumes"}, "ground_state": {"method": "r²SCAN+rVV10", "program": "dft", "energy_above_hull_meV_per_atom": 0, "magnetic_order": "antiferromagnetic"}, "notes_on_the_results": {"notes": ["The magnetic cell is twice as large as the crystal's primitive cell. That folds the bands, so the next band can be the same one, brought from another wavevector."]}, "run_times": {"this_property": ["r²SCAN+rVV10 single point with band energies, 6 runs (8 atoms, 196 k-points, spin-polarised): from 26 s (bands at 1 k-point) to 94 s (bands at 320 k-points) on 16 vCPUs (Intel Xeon), summing to 6.0 min.", "BoltzTraP2, band interpolation and Boltzmann transport (8 atoms, 10 bands, 576 irreducible k-points): 7 s on 4 vCPUs (AMD EPYC).", "Together these used 96 vCPU-minutes."]}}